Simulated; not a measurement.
{"formula": "Ca2Rh3Al9", "space_group": "Cmcm", "property": "plasma frequency and Fermi velocity", "method": {"name": "r²SCAN", "program": "The DFT code and BoltzTraP2 26.3.1", "known_error": "In our tests on 28 metals, its plasma frequencies missed the measured ones by 13% in the median and were mostly too high, most of all in the magnets Fe and FeSn, at 1.7 and 2.6 times the measured."}, "notes": ["BoltzTraP2 interpolated the bands from 558 irreducible k-points. The sums over the Fermi surface are at 300 K, without spin–orbit coupling. The plasma frequency is Drude's, unscreened. All electrons are taken to have one mean free path λ, which isn't calculated. Correlations that make electrons heavier are left out."], "values": {"plasma_frequency_eV": 3.36, "rms_fermi_velocity_1e5_m_per_s": 4.55, "resistivity_times_mean_free_path_1e-16_ohm_m2": 21.2, "lowest_plasma_frequency_eV": 2.37, "highest_plasma_frequency_eV": 3.83, "resistivity_times_mean_free_path_along_best_axis_1e-16_ohm_m2": 17.7, "resistivity_times_mean_free_path_along_worst_axis_1e-16_ohm_m2": 35.1}, "structure": {"cell": {"a": 12.924, "b": 7.608, "c": 9.594}, "sites": [["Ca", "8g", 0.1601, 0.1665, 0.25], ["Rh", "4a", 0, 0, 0], ["Rh", "8e", 0.328, 0, 0], ["Al", "4c", 0, 0.8674, 0.25], ["Al", "8f", 0, 0.3346, 0.0418], ["Al", "8g", 0.1056, 0.5572, 0.25], ["Al", "16h", 0.1666, 0.1692, 0.5707]], "relaxed_in": "r²SCAN", "starting_structure": "a guess, made by putting other elements into another crystal's structure, and relaxing or resizing it with learned potentials"}, "ground_state": {"method": "r²SCAN", "program": "dft", "energy_above_hull_meV_per_atom": 9, "magnetic_order": "none"}, "notes_on_the_results": {"notes": ["The plasma frequency is 3.83 eV along b, 3.67 along a and 2.37 along c, with a root mean square of 3.36. On their own k-mesh, these sums have 0.35 states per eV and atom at the Fermi level.", "The resistivity times λ is 17.7 × 10⁻¹⁶ Ω m² along a, 17.7 along b and 35.1 along c, with a harmonic mean of 21.2."]}, "run_times": {"this_property": ["r²SCAN single point with band energies, 7 runs (28 atoms, 96 k-points): from 14 s (bands at 37 k-points) to 54 s (bands at 558 k-points) on 16 vCPUs (AMD EPYC), summing to 4.2 min.", "BoltzTraP2, band interpolation and Boltzmann transport, 4 runs (28 atoms): from 3 s (9 bands, 37 irreducible k-points) to 5 s (10 bands, 558 irreducible k-points) on 4 vCPUs (AMD EPYC), summing to 16 s.", "Together these used 68 vCPU-minutes."]}}